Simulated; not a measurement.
{"reaction": "WF6 + cyclo[NHSiH2NHSiH2] → W(cyclo[NSiH2NHSiH2])F5 + HF", "site": "cyclo[NHSiH2NHSiH2] stands for a silazane ring of two Si. The surface is silicon nitride.", "what": "Exchange. It breaks W–F and H–N, and makes W–N and H–F.", "about": "In area-selective deposition, unwanted growth often starts at a few sites or flaws of the surface that should stay bare. This is one first reaction at such a site, of a precursor, a fragment of one, an inhibitor, a co-reactant or a by-product. The second reactant is a small molecule that stands for one site of a surface, and its other groups only cap the bonds that would go on into the solid. It's free in the gas, so it lacks the solid's stiffness, crowding and neighbouring sites, and a cap that bends round and binds can set a value or a trend. Each molecule is taken as a monomer, though some dimerise, as many of Al's do. The entropies and rates are those of two free molecules, so they don't give a chance of sticking to a surface. The reaction was listed by rule, so the same pair may react faster in another way, and its molecules may never have been made. A complex may be held by a cap, and needn't be the lowest. Formulas show which atoms were joined at the start, and no multiple bonds.", "method": {"program": "PySCF 2.15.1, in Gaussian basis sets with density fitting. Elements beyond Kr have scalar-relativistic core potentials, and lighter ones no relativity.", "search": "The learned potential OrbMol-v2 searched each molecule's shapes, conformers and spins. It sought the path from random guesses with the bonds half made, and by drawing the free molecules together, and followed each saddle down on both sides. Isomers of one complex are taken to interconvert freely.", "structures": "The lowest few forms of each molecule and the lowest path's saddles were relaxed in ωB97X-D3(BJ), in def2-TZVP with def2-SVP on C and H. So were that path's intermediates, and the reactants' complex and the deepest one where the potential binds them by over 34 kJ/mol, in one whole spin. That functional also gave the harmonic vibrations (by finite differences), the dipoles, the Mayer bond orders and the Hirshfeld charges, whose free atoms are spherical, spin-restricted Hartree–Fock ones.", "energies": "Single points on those structures in def2-TZVPD, with no counterpoise correction. ωB97M-V is the main method, and each molecule has the spin that is lowest in it. Open shells are unrestricted, and so is a singlet saddle, pair's complex or molecule with a partly filled d shell, where ωB97X-D3(BJ) finds that lower. Those states were tested for stability only in that functional, from which the others start. The d⁰ molecules of Cr, Ru and Os were tested too, unless a doubt says otherwise, but are taken as open shells only where all four functionals prefer that by 8 kJ/mol or more, since exact exchange favours it. Other singlet molecules are restricted and untested. r²SCAN has no exact exchange, and usually puts barriers too low. Spin–orbit coupling is left out, but for the levels of free O, OH and halogen atoms, which are from separate first-order PBE0 runs in our DFT code.", "CCSD(T)": "On restricted Hartree–Fock orbitals with a frozen core, in def2-TZVPP, plus MP2's change on going to def2-QZVPP. It isn't extrapolated to a complete basis. Transition metals' outer s and p shells, and the d shells of Ga to Br and In to I, are correlated in these valence bases with no counterpoise correction, which overbinds their saddles and complexes (by up to 26 kJ/mol, or 39%, in a few tests in MP2).", "thermal_terms": "Ideal gases at 1 bar, of rigid rotors with unscaled harmonic vibrations, each in one conformer. The entropy of modes under about 100 cm⁻¹ is damped by Grimme's formula. All the methods share these terms.", "rates": "Transition-state theory from the free reactants over each saddle, with Eckart's tunnelling. That is in series with their meeting, as hard spheres 5 Å across, and with the products' parting, by detailed balance with such a meeting (or for a single product, with its falling apart at kT/h). They're forward rates, in the limit of high pressure, with any complex in a steady state. An error of 10 kJ/mol changes one eightfold at 300 °C. The shared entropies' error can be tenfold too, and isn't in the spread."}, "known_errors": ["Against measurements on small molecules, ωB97M-V missed three of our five marks. Its reaction enthalpies are off by 7 kJ/mol on average (8%) in 27 cases with no transition metal, which passed, and by 20 (24%) in 14 with one, which missed. Its 16 rates of abstraction are off threefold on average, which passed. Its 12 other rates are off twentyfold, and their changes between like cases by 106%, which missed. The worst are its only two of transition metals: Ti(NMe2)4 with NH3 is ten million times too slow, for no known reason, and Fe(CO)4 with H2, which changes spin, 20,000 times too fast. Its 20 activation energies are off by 7 kJ/mol (42%), which missed. In that order CCSD(T), which lacks that Ti case, is off by 6%, 16%, elevenfold, eightfold and 21%. Four more cases have no calculated rate. Nearly all the rates are of silanes and germanes, and none is of Mo, W, Ru, Rh or Ir, nor of an exchange between centres, a silylation, an addition to an oxo or a transfer of O.", "In 47 random cases with a rate, most of them small, a separate search from other random starts gave one over ten times higher in 1 (2%), by 300,000 times, and over ten times lower in 2.", "DFT refines only the potential's lowest saddle for a stage, unless that fails. ", "No site's model was checked against a measurement on a surface. So a small difference between two sites may be chance."], "molecules": {"WF6": {"spin": "singlet", "reacting_bonds": ["W–F 1.84 Å, order 1.09"], "charges_e": ["W +0.99"], "dipole_D": 0.0, "symmetry_number": 24}, "cyclo[NHSiH2NHSiH2]": {"spin": "singlet", "reacting_bonds": ["H–N 1.00 Å, order 0.96"], "dipole_D": 0.0, "symmetry_number": 4}, "W(cyclo[NSiH2NHSiH2])F5": {"spin": "singlet", "reacting_bonds": ["W–N 1.89 Å, order 1.32"], "charges_e": ["W +0.93"], "dipole_D": 6.26, "symmetry_number": 2}, "HF": {"spin": "singlet", "reacting_bonds": ["H–F 0.93 Å, order 0.97"], "dipole_D": 1.9, "symmetry_number": 1}}, "reaction_enthalpy_at_298_K_kJ_mol": {"ωB97M-V": 20.1, "PW6B95-D3(BJ)": 11.6, "PBE0-D3(BJ)": 12.6, "r²SCAN-D4": 27.4, "CCSD(T)": 3.9, "range": "23.5 kJ/mol, 155% of their mean size", "signs": "agree"}, "of_which_zero_point_kJ_mol": -6.6, "reaction_entropy_at_298_K_J_mol_K": -6.0, "ωB97M-V_reaction_free_energy_at_1_bar_kJ_mol": {"100 °C": 23.3, "200 °C": 25.1, "300 °C": 27.0, "400 °C": 28.9}, "paths": [{"whole_spin": "singlet", "tries": 128, "path": "The lowest found. A lower one may exist.", "stages": [{"imaginary_mode_cm-1": "225i", "enthalpy_over_the_free_reactants_at_298_K_kJ_mol": {"ωB97M-V": 81.2, "PW6B95-D3(BJ)": 79.5, "PBE0-D3(BJ)": 77.6, "r²SCAN-D4": 76.3, "range": "4.9 kJ/mol, 6% of their mean size", "signs": "agree"}, "of_which_zero_point_kJ_mol": 0.9, "entropy_at_298_K_J_mol_K": -165.5, "parting": ["W–F 2.36 Å, order 0.33", "H–N 1.46 Å, order 0.23"], "forming": ["W–N 2.02 Å, order 0.92", "H–F 1.03 Å, order 0.70"], "charge_on_the_first_reactants_atoms_e": -0.09, "structure_Å": "W 0.00 0.00 0.00; F 1.18 -0.96 1.07; F -0.28 1.77 0.47; F -0.96 -0.30 1.56; F -1.69 -0.18 -0.73; F -0.08 1.14 -2.06; F 0.39 -1.35 -1.21; N 1.74 0.83 -0.62; H 0.89 1.26 -1.73; Si 2.66 2.05 0.29; H 2.37 2.01 1.74; H 2.47 3.42 -0.22; N 4.09 1.23 -0.22; H 5.07 1.41 -0.08; Si 3.24 -0.02 -1.05; H 3.36 -1.38 -0.49; H 3.43 -0.06 -2.52"}]}], "rates": {"°C": [100, 200, 300, 400], "log10_rate_constant_cm3_per_molecule_and_s": {"ωB97M-V": [-26.5, -24.0, -22.4, -21.2], "PW6B95-D3(BJ)": [-26.3, -23.8, -22.2, -21.1], "PBE0-D3(BJ)": [-26.0, -23.6, -22.0, -20.9], "r²SCAN-D4": [-25.8, -23.5, -21.9, -20.8], "range": [0.7, 0.5, 0.5, 0.4]}, "ωB97M-V_log10_chance_per_collision": [-16.9, -14.5, -12.9, -11.7], "ωB97M-V_limited_at_300_°C_by": "a saddle", "ωB97M-V_tunnelling_factor_at_the_highest_saddle": [1.0, 1.0, 1.0, 1.0]}, "doubts": ["Some of these results are doubtful; see the notes after them."], "notes_on_the_results": {"doubts": ["cyclo[NHSiH2NHSiH2] has an imaginary mode, of 164i cm⁻¹, which is counted as real. A lower structure may lie near."]}, "run_times": ["search over shapes, conformers and spins, with the learned potential OrbMol-v2, 4 runs (2 to 15 atoms): 12 to 74 s each on 4 vCPUs (AMD EPYC, Intel Xeon).", "ωB97X-D3(BJ) relaxations and vibrations, and single points in four functionals, in PySCF, 2 runs (7 to 10 atoms): 187 to 278 s each on 8 vCPUs (AMD EPYC).", "ωB97X-D3(BJ) relaxations and vibrations, and single points in four functionals, in PySCF (15 atoms): 1,436 s on 16 vCPUs (Intel Xeon).", "ωB97X-D3(BJ) relaxations and vibrations, and single points in four functionals, in PySCF (2 atoms): 10 s on 4 vCPUs (AMD EPYC).", "search for a reaction's path, with the learned potential OrbMol-v2, 2 runs (17 atoms): 522 to 594 s each on 16 vCPUs (AMD EPYC).", "ωB97X-D3(BJ) saddle search and vibrations, and single points in four functionals, in PySCF (17 atoms): 1,299 s on 16 vCPUs (AMD EPYC).", "CCSD(T) in a triple-zeta basis, and MP2 in that and a quadruple-zeta one, in PySCF (7 atoms): 630 s on 16 vCPUs (AMD EPYC).", "CCSD(T) in a triple-zeta basis, and MP2 in that and a quadruple-zeta one, in PySCF (10 atoms): 264 s on 8 vCPUs (AMD EPYC).", "CCSD(T) in a triple-zeta basis, and MP2 in that and a quadruple-zeta one, in PySCF (15 atoms): 6,174 s on 32 vCPUs (Intel Xeon).", "CCSD(T) in a triple-zeta basis, and MP2 in that and a quadruple-zeta one, in PySCF (2 atoms): 4 s on 4 vCPUs (AMD EPYC)."]}